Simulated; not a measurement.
{"series": "Wet etching by HO₂⁻, as an oxidant, with 6 further water molecules: MH–H with two M′H₃ groups", "what_changes": "the elements M and M′", "about": "These values are gathered from the members' own records, and the series may have further members that aren't given here. A pair of members is compared in the methods that have both. The methods disagree on it if two put it in opposite orders, each by more than any stated margin, and it's otherwise too close to tell if one is within that margin. Signs are counted likewise. A percentage is null where the mean size is within the margin. Agreement between methods doesn't show that they're right.", "quantities": [{"quantity": "the free-energy barrier at 25 °C, in kJ/mol, as the largest rise from the separate reactants, their complex or an intermediate", "methods_and_checks": ["Each cluster is a free molecule, whose name gives the bond that breaks after a dash, or as atoms 1 and 2 of its SMILES, and one step's rate isn't a film's etch rate. The functionals' values are def2-TZVPD single points by PySCF 2.15.1, in SMD water unless another continuum is named, on B3LYP-D4's structures, which a learned potential proposed, and with B3LYP-D4's vibrations. Any CCSD(T) is Psi4 1.11's DLPNO, with MP2's correction to the basis limit and ωB97M-V's solvation. The separate reactants are the cluster alone, and the etchant with its waters, each at 1 mol/L but for water, which is pure. Every method's barrier is along the path whose top is the lowest found by ωB97M-V, though it may start from a minimum beside that path, and every method's highest free energy is on that same path, which needn't be the lowest by the other methods. These calculations missed their check against measurements. ωB97M-V's barriers are 13 kJ/mol (17%) off on average for molecules in water, and order 49 of 53 clearly different pairs rightly, but its differences are about as far off as the measured ones are large. Against films' etch rates it's 27 kJ/mol (30%) off for Si, Ge and their compounds, and 44 (54%) too low for metals' oxides. It orders only 24 of 35 clear pairs of films rightly, and wrongly makes nitride faster than silica in dilute HF, and Ge slower than Si in H₂O₂.", "In our oxidations by peroxides, ωB97M-V is on average 14 kJ/mol (about 12% of the barrier) above CCSD(T) at 100 highest saddles whose O–O is over 1.7 Å, by up to 49, but on average level with it at 292 shorter ones. So a barrier with a long O–O is probably too high, and its choice between two mechanisms with unlike O–O lengths is unreliable.", "The products' complex is the lowest oxidised form that was found, which may lie further steps beyond the last saddle."], "members": [{"member": "SiH(SiH₃)₂–H", "note": "Oxidation in several steps.", "ωB97M-V": 100.0, "PBE0-D3(BJ)": 83.8, "r²SCAN-D4": 54.8, "LC-ωPBE-D3(BJ)": 125.3, "ωB97M-V in C-PCM": 88.7}, {"member": "GeH(GeH₃)₂–H", "note": "Oxidation in one step. Its record lists a doubt.", "ωB97M-V": 143.6, "PBE0-D3(BJ)": 114.9, "r²SCAN-D4": 83.5, "LC-ωPBE-D3(BJ)": 167.9, "ωB97M-V in C-PCM": 153.6}], "agreement": {"margin": 4.0, "all methods": {"on_each_member's_sign": {"agree": 2, "disagree": 0}, "on_each_pair's_order": {"agree": 1, "disagree": 0}}, "PBE0-D3(BJ) against ωB97M-V": {"on_each_member's_sign": {"agree": 2, "disagree": 0}, "on_each_pair's_order": {"agree": 1, "disagree": 0}, "mean_difference": -22.4, "mean_absolute_difference_as_percent_of_the_mean_size": 18.4, "mean_absolute_difference_in_changes_between_members_as_percent_of_their_mean_size": 28.7}, "r²SCAN-D4 against ωB97M-V": {"on_each_member's_sign": {"agree": 2, "disagree": 0}, "on_each_pair's_order": {"agree": 1, "disagree": 0}, "mean_difference": -52.6, "mean_absolute_difference_as_percent_of_the_mean_size": 43.2, "mean_absolute_difference_in_changes_between_members_as_percent_of_their_mean_size": 34.2}, "LC-ωPBE-D3(BJ) against ωB97M-V": {"on_each_member's_sign": {"agree": 2, "disagree": 0}, "on_each_pair's_order": {"agree": 1, "disagree": 0}, "mean_difference": 24.8, "mean_absolute_difference_as_percent_of_the_mean_size": 20.4, "mean_absolute_difference_in_changes_between_members_as_percent_of_their_mean_size": 2.3}, "ωB97M-V in C-PCM against ωB97M-V": {"on_each_member's_sign": {"agree": 2, "disagree": 0}, "on_each_pair's_order": {"agree": 1, "disagree": 0}, "mean_difference": -0.65, "mean_absolute_difference_as_percent_of_the_mean_size": 8.7, "mean_absolute_difference_in_changes_between_members_as_percent_of_their_mean_size": 48.9}}}, {"quantity": "the path's highest free energy above the separate reactants at 25 °C, in kJ/mol", "methods_and_checks": ["Each cluster is a free molecule, whose name gives the bond that breaks after a dash, or as atoms 1 and 2 of its SMILES, and one step's rate isn't a film's etch rate. The functionals' values are def2-TZVPD single points by PySCF 2.15.1, in SMD water unless another continuum is named, on B3LYP-D4's structures, which a learned potential proposed, and with B3LYP-D4's vibrations. Any CCSD(T) is Psi4 1.11's DLPNO, with MP2's correction to the basis limit and ωB97M-V's solvation. The separate reactants are the cluster alone, and the etchant with its waters, each at 1 mol/L but for water, which is pure. Every method's barrier is along the path whose top is the lowest found by ωB97M-V, though it may start from a minimum beside that path, and every method's highest free energy is on that same path, which needn't be the lowest by the other methods. These calculations missed their check against measurements. ωB97M-V's barriers are 13 kJ/mol (17%) off on average for molecules in water, and order 49 of 53 clearly different pairs rightly, but its differences are about as far off as the measured ones are large. Against films' etch rates it's 27 kJ/mol (30%) off for Si, Ge and their compounds, and 44 (54%) too low for metals' oxides. It orders only 24 of 35 clear pairs of films rightly, and wrongly makes nitride faster than silica in dilute HF, and Ge slower than Si in H₂O₂.", "In our oxidations by peroxides, ωB97M-V is on average 14 kJ/mol (about 12% of the barrier) above CCSD(T) at 100 highest saddles whose O–O is over 1.7 Å, by up to 49, but on average level with it at 292 shorter ones. So a barrier with a long O–O is probably too high, and its choice between two mechanisms with unlike O–O lengths is unreliable.", "The products' complex is the lowest oxidised form that was found, which may lie further steps beyond the last saddle."], "members": [{"member": "SiH(SiH₃)₂–H", "ωB97M-V": 100.0, "PBE0-D3(BJ)": 83.8, "r²SCAN-D4": 54.8, "LC-ωPBE-D3(BJ)": 125.3, "ωB97M-V in C-PCM": 88.7}, {"member": "GeH(GeH₃)₂–H", "ωB97M-V": 143.6, "PBE0-D3(BJ)": 114.9, "r²SCAN-D4": 83.5, "LC-ωPBE-D3(BJ)": 167.9, "ωB97M-V in C-PCM": 153.6}], "agreement": {"margin": 4.0, "all methods": {"on_each_member's_sign": {"agree": 2, "disagree": 0}, "on_each_pair's_order": {"agree": 1, "disagree": 0}}, "PBE0-D3(BJ) against ωB97M-V": {"on_each_member's_sign": {"agree": 2, "disagree": 0}, "on_each_pair's_order": {"agree": 1, "disagree": 0}, "mean_difference": -22.4, "mean_absolute_difference_as_percent_of_the_mean_size": 18.4, "mean_absolute_difference_in_changes_between_members_as_percent_of_their_mean_size": 28.7}, "r²SCAN-D4 against ωB97M-V": {"on_each_member's_sign": {"agree": 2, "disagree": 0}, "on_each_pair's_order": {"agree": 1, "disagree": 0}, "mean_difference": -52.6, "mean_absolute_difference_as_percent_of_the_mean_size": 43.2, "mean_absolute_difference_in_changes_between_members_as_percent_of_their_mean_size": 34.2}, "LC-ωPBE-D3(BJ) against ωB97M-V": {"on_each_member's_sign": {"agree": 2, "disagree": 0}, "on_each_pair's_order": {"agree": 1, "disagree": 0}, "mean_difference": 24.8, "mean_absolute_difference_as_percent_of_the_mean_size": 20.4, "mean_absolute_difference_in_changes_between_members_as_percent_of_their_mean_size": 2.3}, "ωB97M-V in C-PCM against ωB97M-V": {"on_each_member's_sign": {"agree": 2, "disagree": 0}, "on_each_pair's_order": {"agree": 1, "disagree": 0}, "mean_difference": -0.65, "mean_absolute_difference_as_percent_of_the_mean_size": 8.7, "mean_absolute_difference_in_changes_between_members_as_percent_of_their_mean_size": 48.9}}}]}